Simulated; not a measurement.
{"formula": "BaRu2C2", "space_group": "Fddd", "property": "Bader charges", "method": {"name": "r²SCAN, with Bader's analysis of the density", "program": "our DFT code", "known_error": "In our tests on over 100 crystals, our DFT code's and VASP's mean charges of an element differed by 0.01 e in the median, and by about 0.3 e at most, in perchlorates, where our DFT code's match a calculation with all the electrons."}, "notes": ["A Bader charge is not an oxidation state: in a salt it's usually smaller, and in an alloy it also counts how the atoms share the space.", "Our own script averages the atoms' charges, and gives any maximum of the density on a bond between two like atoms of a non-metal or metalloid to those atoms.", "Electrons between the atoms, as in an electride, count as an atom's unless the density has a maximum there."], "structure": {"origin_choice": 2, "cell": {"a": 6.244, "b": 9.27, "c": 10.231}, "sites": [["Ba", "8a", 0.125, 0.125, 0.125], ["Ru", "16g", 0.125, 0.125, 0.4922], ["C", "16f", 0.125, 0.4548, 0.125]], "relaxed_in": "r²SCAN", "starting_structure": "a guess, made by putting other elements into a structure that a learned potential had relaxed, and scaling its cell"}, "values": {"mean_charges_e": {"Ba": 1.22, "Ru": 0.36, "C": -0.97}, "mean_basin_volumes_Å3": {"Ba": 21.7, "Ru": 15.0, "C": 11.1}}, "ground_state": {"method": "r²SCAN", "program": "our DFT code", "energy_above_hull_meV_per_atom": 121, "magnetic_order": "none"}, "run_times": {"this_property": ["Our DFT code, r²SCAN single point with Bader charges (10 atoms, 576 k-points): 28 s on 4 vCPUs (AMD EPYC)."]}}